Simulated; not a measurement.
{"material": "Fm-3m TiC(100) on Fm-3m LiBr(100)", "family": "metals on semiconductors and insulators", "design": {"substrate": "LiBr", "film": "TiC", "fit": 1}, "method": "One abrupt interface between two stoichiometric slabs in vacuum, at 0 K, with the film strained to the substrate. Indices are on the axes of each space group's standard setting. Each crystal was relaxed beforehand in r²SCAN+rVV10 in VASP. The learned potential PET-MAD ranked its faces and endings, and with D3 chose the arrangement, and but for magnetic metals and some other magnets set the film's thinning and inner displacements and each slab's far face, which DFT holds as they are. r²SCAN+rVV10 in our DFT code (PAW, 480 eV, dipole correction) relaxed up to 6 Å on each side of the interface, and the same atoms of each slab alone, for up to three pairs of endings. The values are those of the pair with the highest work of separation less the cost of its two cuts, which is the potential's less what the bare slabs gain in DFT. Band edges are those of the unstrained bulk crystals in HSE06, plus any spin–orbit shift from r²SCAN in VASP, lined up by the atoms' potentials in each slab's middle, and followed to the interface along any field there.", "check_against_measurements": {"summary": "The barriers were compared with published measurements on 249 pairs, whatever face was measured and with a pair's two barriers related by its measured gap, and were 0.45 eV off for electrons and 0.53 for holes (root mean square), with the largest misses on wide gaps. Their differences between two substrates under one metal beat predicting none, though for electrons only narrowly without the gaps of over 5 eV, but those between two metals on one substrate didn't: they were 0.44 eV off against 0.38, though 70% of those measured at 0.2 eV or more had the right sign. The works were compared with those of 62 pairs, mostly from liquid drops on ceramics or glass and then raised by 28% (the median by which the solid metals' calculated surface energies exceed their liquids' measured surface tensions), and were 0.76 J/m² too high on average, most of all on nitrides, SiC and diamond, and their differences were worse than predicting none (1.04 against 0.54 J/m²). The dipole is unchecked. Where two metals' barriers were calculated to differ by 0.65 eV or more, the measured difference was typically a third of that, so a ranking of metals is the calculation's, and may not hold in real contacts. The 25 electron barriers that were calculated at 0.6 eV or less, with 1.5 eV or more for holes, were 0.5 eV too low on average. About a fifth of the library was added after this comparison: most of its magnets, ordered alloys and semimetals, every crystal of over 24 atoms, and those with Pr, Nd or a noble gas. Eleven electron barriers with those metals, seven of them Cr's, were then 0.77 eV off, or 0.43 without Cr on BN, which was 2.2 eV too low. Three more were stopped unfinished.", "properties": {"electron barrier": {"bar": "missed, with an error in a change of substrate of 0.63 eV, against a bar of 0.40 and 1.31 for predicting no change", "least_change_taken_as_resolved": "0.65 eV"}, "hole barrier": {"bar": "missed, with an error in a change of substrate of 0.80 eV, against a bar of 0.40 and 1.71 for predicting no change", "least_change_taken_as_resolved": "0.8 eV"}}, "failed": {"a barrier's change between two metals on one substrate": "an error of 0.44 eV, against a bar of 0.40 and 0.38 for predicting no change", "work of separation": "an error in a change of 1.04 J/m², against a bar of 0.45 and 0.54 for predicting no change"}}, "warnings": ["Nothing tests how far the two crystals would react in time, or whether this interface could be grown. Other faces, endings or oxygen contents can give very different values."], "caution": "Some of these results are doubtful; see the notes after them.", "substrate": {"formula": "LiBr", "space_group": "Fm-3m", "lattice_lengths_A": [5.442, 5.442, 5.442], "face": "(100)", "cells_in_the_ending": 1, "outer_planes_before_relaxing": "LiBr, LiBr at 2.7 Å", "on_the_relaxed_bare_face": "each element's outermost atom lies at a depth of 0.0 Å for Br and 0.2 Å for Li", "hse06_gap_eV": 6.13, "r2scan_rvv10_gap_without_spin_orbit_coupling_eV": 5.91, "spin_orbit_coupling_included": true, "bare_ionisation_energy_eV": 7.12, "bare_electron_affinity_eV": 0.98}, "film": {"formula": "TiC", "space_group": "Fm-3m", "lattice_lengths_A": [4.326, 4.326, 4.326], "face": "(100)", "cells_in_the_ending": 1, "outer_planes_before_relaxing": "TiC, TiC at 2.2 Å", "on_the_relaxed_bare_face": "each element's outermost atom lies at a depth of 0.0 Å for C and 0.1 Å for Ti", "note": "The lattice lengths are the unstrained crystal's, and the bare levels the strained film's.", "bare_work_function_eV": 4.62}, "fit": "8 cells of TiC(100) on 5 of LiBr(100), with [010] along [01-3], in 74.0 Å² and 166 atoms; the film is strained by −0.5% and −0.5% in the plane and +0.4% along its normal", "values": {"electron_barrier_eV": 3.64, "hole_barrier_eV": 2.49, "work_of_separation_J_per_m2": 0.33, "shortest_distance_across_A": 2.37, "interface_dipole_eV": -0.0}, "standard_errors": {}, "definitions": {"electron_barrier_eV": "The substrate's conduction edge less the Fermi level.", "hole_barrier_eV": "The Fermi level less the substrate's valence edge.", "work_of_separation_J_per_m2": "The energy to part the interface into two relaxed slabs, with the film still strained.", "shortest_distance_across_A": "The shortest distance between an atom of the substrate and one of the film.", "interface_dipole_eV": "How far joining raises the film's levels against the substrate's, from where a common vacuum level puts them."}, "search": ["the learned potential PET-MAD, with D3's dispersion, relaxed 32 placings, and has a work of separation of 0.47 J/m² for this one", "LiBr ends, before relaxing and in one cell of its face, in LiBr, LiBr at 2.7 Å", "TiC ends, before relaxing and in one cell of its face, in TiC, TiC at 2.2 Å"], "other_endings": [], "bonding": "shortest distance across 2.37 Å (C–Li, the film's atom first); contacts within 1.17 times their covalent radii and 0.7 Å of both atoms' shortest: C–Li 1.4 per nm² at 2.37 Å, Ti–Br 5.4 per nm² at 3.17–3.21 Å", "structure": {"cell_A": [[3.848, 7.696, 0.0], [-7.696, 3.848, 0.0], [0.0, 0.0, 43.2]], "symbols": "Li Br Li Br Li Br Li Br Li Br Li Br Li Br Li Br Li Br Li Br Li Br Li Br Li Br Li Br Li Br Li Br Li Br Li Br Li Br Li Br Li Br Li Br Li Br Li Br Li Br Li Br Li Br Li Br Li Br Li Br Li Br Li Br Li Br Li Br Li Br Ti C Ti C Ti C Ti C Ti C Ti C Ti C Ti C Ti C Ti C Ti C Ti C Ti C Ti C Ti C Ti C Ti C Ti C Ti C Ti C Ti C Ti C Ti C Ti C Ti C Ti C Ti C Ti C Ti C Ti C Ti C Ti C Ti C Ti C Ti C Ti C Ti C Ti C Ti C Ti C Ti C Ti C Ti C Ti C Ti C Ti C Ti C Ti C", "substrate_atoms": 70, "positions_from_the_learned_potential_A": [[-3.85, 7.7, 6.76], [-1.92, 5.77, 6.52], [-1.91, 5.78, 9.24], [-3.85, 7.69, 9.32], [-3.85, 3.85, 12.0], [-1.92, 5.77, 12.0], [-1.92, 5.77, 14.73], [-3.85, 3.85, 14.73], [-3.85, 3.85, 17.45], [-1.92, 5.77, 17.45], [-1.91, 5.71, 20.08], [-3.84, 3.84, 20.16], [-3.66, 3.62, 22.72], [-2.0, 5.55, 22.94], [-7.69, 3.85, 6.76], [-1.92, 9.62, 6.52], [-1.91, 9.63, 9.24], [-3.85, 11.54, 9.32], [-3.85, 7.7, 12.0], [-1.92, 9.62, 12.0], [-1.92, 9.62, 14.73], [-3.85, 7.7, 14.73], [-3.85, 7.7, 17.45], [-1.92, 9.62, 17.45], [-1.93, 9.62, 20.06], [-3.85, 7.7, 20.18], [-4.07, 7.97, 22.79], [-1.93, 9.62, 22.69], [0.0, 3.85, 6.76], [-5.77, 5.77, 6.52], [-5.76, 5.78, 9.24], [0.0, 3.84, 9.32], [0.0, 0.0, 12.0], [-5.77, 5.77, 12.0], [-5.77, 5.77, 14.73], [0.0, 0.0, 14.73], [0.0, 0.0, 17.45], [-5.77, 5.77, 17.45], [-5.78, 5.86, 20.08], [-7.69, 3.85, 20.17], [-7.45, 4.06, 22.73], [-5.67, 5.96, 22.92], [0.0, 7.7, 6.76], [1.93, 5.77, 6.52], [1.94, 5.78, 9.24], [0.0, 7.69, 9.32], [-0.0, 3.85, 12.0], [1.92, 5.77, 12.0], [1.92, 5.77, 14.73], [-0.0, 3.85, 14.73], [-0.0, 3.85, 17.45], [1.92, 5.77, 17.45], [1.85, 5.76, 20.07], [0.0, 3.85, 20.15], [0.0, 3.84, 23.34], [1.71, 5.86, 22.93], [-3.85, 3.85, 6.76], [-1.92, 1.92, 6.52], [-1.91, 1.93, 9.24], [-3.85, 3.84, 9.32], [-0.0, 7.7, 12.0], [-1.92, 1.92, 12.0], [-1.92, 1.92, 14.73], [-0.0, 7.7, 14.73], [-0.0, 7.7, 17.45], [-1.92, 1.92, 17.45], [-1.85, 1.94, 20.07], [-0.01, 7.69, 20.18], [-0.26, 7.49, 22.76], [-1.72, 1.83, 22.93], [-2.85, 2.88, 36.57], [-4.77, 3.84, 36.68], [-4.78, 3.84, 34.48], [-2.85, 2.88, 34.49], [-2.85, 2.88, 32.33], [-4.77, 3.84, 32.34], [-4.77, 3.85, 30.17], [-2.85, 2.89, 30.16], [-2.84, 2.9, 28.01], [-4.78, 3.85, 28.02], [-4.79, 3.84, 25.97], [-2.88, 2.91, 25.83], [-0.93, 6.73, 36.57], [-2.85, 7.69, 36.68], [-2.85, 7.69, 34.48], [-0.93, 6.73, 34.49], [-0.93, 6.73, 32.33], [-2.85, 7.69, 32.34], [-2.85, 7.69, 30.17], [-0.92, 6.72, 30.16], [-0.91, 6.72, 28.01], [-2.85, 7.68, 28.02], [-2.84, 7.7, 25.97], [-0.9, 6.76, 25.82], [1.96, 7.69, 36.57], [0.04, 8.65, 36.68], [0.03, 8.65, 34.48], [1.96, 7.69, 34.49], [1.96, 7.69, 32.33], [0.04, 8.65, 32.34], [0.04, 8.65, 30.17], [1.96, 7.69, 30.17], [1.96, 7.69, 28.01], [0.04, 8.65, 28.02], [0.03, 8.67, 25.97], [1.96, 7.69, 25.86], [-6.7, 4.8, 36.57], [-0.93, 1.92, 36.68], [-0.93, 1.92, 34.48], [-6.7, 4.8, 34.49], [-6.7, 4.81, 32.33], [-0.93, 1.92, 32.34], [-0.93, 1.93, 30.16], [-6.7, 4.81, 30.16], [-6.72, 4.82, 28.01], [-0.93, 1.93, 27.97], [-0.95, 1.9, 25.83], [-6.73, 4.77, 25.83], [0.03, 3.84, 36.57], [-1.89, 4.8, 36.68], [-1.89, 4.81, 34.48], [0.03, 3.84, 34.49], [0.03, 3.84, 32.33], [-1.89, 4.8, 32.34], [-1.88, 4.81, 30.16], [0.04, 3.84, 30.15], [0.03, 3.85, 27.97], [-1.88, 4.81, 27.97], [-1.91, 4.83, 25.83], [0.03, 3.84, 25.71], [-4.78, 8.65, 36.57], [1.0, 5.77, 36.68], [1.0, 5.77, 34.48], [-4.78, 8.65, 34.49], [-4.78, 8.65, 32.33], [1.0, 5.77, 32.34], [1.0, 5.76, 30.16], [-4.78, 8.65, 30.16], [-4.79, 8.64, 28.0], [1.0, 5.76, 27.97], [1.02, 5.79, 25.83], [-4.74, 8.62, 25.82], [-1.89, 9.61, 36.57], [-3.81, 10.58, 36.68], [-3.81, 10.58, 34.48], [-1.89, 9.61, 34.49], [-1.89, 9.62, 32.33], [-3.81, 10.58, 32.34], [-3.82, 10.58, 30.17], [-1.89, 9.61, 30.18], [-1.89, 9.62, 28.05], [-3.82, 10.57, 28.02], [-3.8, 10.57, 25.97], [-1.89, 9.62, 25.92], [-3.81, 5.77, 36.57], [-5.74, 6.73, 36.68], [-5.74, 6.73, 34.48], [-3.81, 5.77, 34.49], [-3.81, 5.77, 32.33], [-5.74, 6.73, 32.34], [-5.74, 6.73, 30.16], [-3.81, 5.77, 30.17], [-3.81, 5.77, 28.01], [-5.75, 6.73, 27.97], [-5.72, 6.71, 25.83], [-3.81, 5.77, 25.86]], "relaxed_positions_A": [[-3.85, 7.7, 6.76], [-1.92, 5.77, 6.52], [-1.91, 5.78, 9.24], [-3.85, 7.69, 9.32], [-3.85, 3.85, 12.0], [-1.92, 5.77, 12.0], [-1.92, 5.77, 14.73], [-3.85, 3.85, 14.73], [-3.85, 3.85, 17.45], [-1.92, 5.77, 17.45], [-1.9, 5.7, 20.15], [-3.84, 3.84, 20.12], [-3.69, 3.71, 22.69], [-1.97, 5.65, 22.87], [-7.69, 3.85, 6.76], [-1.92, 9.62, 6.52], [-1.91, 9.63, 9.24], [-3.85, 11.54, 9.32], [-3.85, 7.7, 12.0], [-1.92, 9.62, 12.0], [-1.92, 9.62, 14.73], [-3.85, 7.7, 14.73], [-3.85, 7.7, 17.45], [-1.92, 9.62, 17.45], [-1.92, 9.62, 20.12], [-3.85, 7.7, 20.12], [-4.0, 7.84, 22.71], [-1.93, 9.62, 22.72], [0.0, 3.85, 6.76], [-5.77, 5.77, 6.52], [-5.76, 5.78, 9.24], [0.0, 3.84, 9.32], [0.0, 0.0, 12.0], [-5.77, 5.77, 12.0], [-5.77, 5.77, 14.73], [0.0, 0.0, 14.73], [0.0, 0.0, 17.45], [-5.77, 5.77, 17.45], [-5.79, 5.84, 20.15], [-7.69, 3.85, 20.12], [-7.55, 4.0, 22.69], [-5.7, 5.88, 22.87], [0.0, 7.7, 6.76], [1.93, 5.77, 6.52], [1.94, 5.78, 9.24], [0.0, 7.69, 9.32], [0.0, 3.85, 12.0], [1.92, 5.77, 12.0], [1.92, 5.77, 14.73], [0.0, 3.85, 14.73], [0.0, 3.85, 17.45], [1.92, 5.77, 17.45], [1.86, 5.75, 20.15], [0.0, 3.85, 20.1], [0.01, 3.84, 23.43], [1.81, 5.83, 22.88], [-3.85, 3.85, 6.76], [-1.92, 1.92, 6.52], [-1.91, 1.93, 9.24], [-3.85, 3.84, 9.32], [0.0, 7.7, 12.0], [-1.92, 1.92, 12.0], [-1.92, 1.92, 14.73], [0.0, 7.7, 14.73], [0.0, 7.7, 17.45], [-1.92, 1.92, 17.45], [-1.85, 1.94, 20.15], [-0.0, 7.69, 20.12], [-0.14, 7.54, 22.7], [-1.81, 1.86, 22.87], [-2.85, 2.88, 36.65], [-4.78, 3.84, 36.76], [-4.78, 3.84, 34.56], [-2.85, 2.88, 34.57], [-2.85, 2.88, 32.41], [-4.77, 3.84, 32.42], [-4.77, 3.85, 30.25], [-2.85, 2.88, 30.24], [-2.84, 2.89, 28.1], [-4.78, 3.85, 28.09], [-4.79, 3.84, 26.04], [-2.88, 2.9, 25.92], [-0.93, 6.73, 36.65], [-2.85, 7.69, 36.76], [-2.85, 7.69, 34.56], [-0.93, 6.73, 34.57], [-0.93, 6.73, 32.41], [-2.85, 7.69, 32.42], [-2.85, 7.69, 30.25], [-0.92, 6.72, 30.24], [-0.92, 6.72, 28.1], [-2.85, 7.68, 28.09], [-2.84, 7.7, 26.04], [-0.91, 6.76, 25.91], [1.96, 7.69, 36.65], [0.03, 8.65, 36.76], [0.03, 8.65, 34.56], [1.96, 7.69, 34.57], [1.96, 7.69, 32.41], [0.04, 8.65, 32.42], [0.04, 8.65, 30.25], [1.96, 7.69, 30.24], [1.96, 7.69, 28.1], [0.04, 8.65, 28.09], [0.03, 8.66, 26.04], [1.96, 7.69, 25.93], [-6.7, 4.8, 36.65], [-0.93, 1.92, 36.76], [-0.93, 1.92, 34.56], [-6.7, 4.8, 34.57], [-6.7, 4.81, 32.41], [-0.93, 1.92, 32.42], [-0.93, 1.92, 30.25], [-6.7, 4.81, 30.24], [-6.71, 4.81, 28.1], [-0.93, 1.93, 28.06], [-0.95, 1.91, 25.96], [-6.72, 4.78, 25.92], [0.03, 3.84, 36.65], [-1.89, 4.8, 36.76], [-1.89, 4.8, 34.56], [0.03, 3.84, 34.57], [0.03, 3.84, 32.41], [-1.89, 4.8, 32.42], [-1.89, 4.8, 30.25], [0.03, 3.84, 30.23], [0.04, 3.84, 28.07], [-1.88, 4.81, 28.06], [-1.9, 4.82, 25.95], [0.03, 3.84, 25.8], [-4.78, 8.65, 36.65], [1.0, 5.77, 36.76], [1.0, 5.77, 34.56], [-4.78, 8.65, 34.57], [-4.78, 8.65, 32.41], [1.0, 5.76, 32.42], [1.0, 5.76, 30.25], [-4.78, 8.65, 30.24], [-4.78, 8.64, 28.1], [1.0, 5.76, 28.06], [1.02, 5.78, 25.95], [-4.75, 8.63, 25.91], [-1.89, 9.61, 36.65], [-3.81, 10.58, 36.76], [-3.81, 10.58, 34.56], [-1.89, 9.61, 34.57], [-1.89, 9.61, 32.41], [-3.81, 10.57, 32.42], [-3.82, 10.58, 30.25], [-1.89, 9.61, 30.25], [-1.89, 9.61, 28.13], [-3.82, 10.57, 28.09], [-3.81, 10.56, 26.04], [-1.89, 9.61, 25.98], [-3.81, 5.77, 36.65], [-5.74, 6.73, 36.76], [-5.74, 6.73, 34.56], [-3.81, 5.76, 34.57], [-3.81, 5.77, 32.41], [-5.74, 6.73, 32.42], [-5.74, 6.73, 30.25], [-3.81, 5.77, 30.24], [-3.81, 5.77, 28.1], [-5.75, 6.73, 28.06], [-5.73, 6.71, 25.95], [-3.81, 5.77, 25.93]], "largest_force_eV_per_A": 0.034}, "notes_on_the_results": {"known_limit": "Against measurements of liquid metals on crystals with a gap, this method's works of separation did worse than predicting no change. They are those of ideal, clean faces, and can be many times the measured ones, above all on diamond, SiC and nitrides. Our DFT code often warns that a k-mesh, which is shifted off Γ, lacks the crystal's symmetry. For 107 bulk crystals with that warning, the HSE06 gaps were within 0.1 eV of VASP's. Its effect on the slabs is untested. "}, "run_times": ["structure search with the learned potential PET-MAD and D3 (166 atoms): 157 s on 16 vCPUs (AMD EPYC).", "r²SCAN+rVV10 potentials and edges of a bulk crystal in our DFT code (2 atoms): 5 s on 16 vCPUs (AMD EPYC).", "HSE06 band edges of a bulk crystal in our DFT code (2 atoms): 5 s on 16 vCPUs (AMD EPYC).", "r²SCAN+rVV10 relaxation of a slab in our DFT code, 3 runs (70 to 166 atoms): 36 to 242 s each on 16 vCPUs (AMD EPYC).", "r²SCAN+rVV10 single point of a slab in our DFT code, 3 runs (70 to 166 atoms): 66 to 304 s each on 16 vCPUs (AMD EPYC, Intel Xeon)."]}